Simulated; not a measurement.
{"series": "Clusters of 2 atoms on 4H-SiC(0001), with one H on each top Si atom", "what_changes": "the metal", "about": "These values are gathered from the members' own records, and the series may have further members that aren't given here. A pair of members is compared in the methods that have both. The methods disagree on it if two put it in opposite orders, each by more than any stated margin, and it's otherwise too close to tell if one is within that margin. Signs are counted likewise. A percentage is null where the mean size is within the margin. Agreement between methods doesn't show that they're right.", "quantities": [{"quantity": "binding per atom, against lone adatoms, in eV", "methods_and_checks": ["Slab DFT in our DFT code, on the lowest flat and heaped clusters that a search with learned potentials and DFT found. Each semilocal method relaxed those, and any hybrid's or VASP's values are single points. A positive binding is a gain. One that breaks or much stretches a bond of the slab counts as reacted, and is used only where no other was found, or where most clusters react. A cluster is heaped if an atom sits on top of others, or stands over 1.2 Å above one and clearly further from the slab, so an upright one counts. Any other is called flat, and can be tilted, puckered or even three-dimensional. Either may be a saddle. This method missed our own marks against measurements. In r²SCAN+rVV10, dimers' binding on metals had a median error of 47% (0.09 eV; always guessing the measured median gives 34%), too strong in 6 of 14, with the right sign in 10 of 11 changes over 0.1 eV. Lone atoms' binding, nearly all on metals, had a median error of 26% (0.53 eV; always guessing the measured median gives 15%), too strong in 21 of 26, with the right sign in 48 of 62 changes over 0.1 eV. Whether the flat cluster of six is the lower gave the observed wetting in 50 of 59 pairs, and wrongly said 'wets' in 9 and 'does not wet' in 0, while guessing that metals alone are wetted gets 50. No nitride, silica or passivated face was among these. The search can miss a form's lowest cluster, and the slab, its mesh or a sheet's cell can be too small. A search of twice the effort from another seed, on 25 random pairs whose surface mostly stays intact, ended over 0.1 eV lower for 8 of 129 structures and as much higher for 1 (by at most 1.2 eV, or 11% of that one's binding against free atoms). It found 6 forms that the first hadn't, and missed 3. With a denser mesh (and a metal one layer thicker) or a wider sheet, the binding per atom of 12 clusters of four against free atoms moved by at most 0.09 eV (2%). Heaped less flat moved by at most 0.11 eV (10% of its mean size), but for one case whose new search missed the lowest heap, by 2.0 eV."], "members": [{"member": "Ag", "r²SCAN+rVV10": 0.83, "PBEsol": 0.88, "rev-vdW-DF2": 0.87, "HSE06+D3(BJ)": 0.74}, {"member": "Al", "note": "In PBEsol its lone adatom is another, from a wider search. Its own record lists doubts.", "r²SCAN+rVV10": 0.79, "PBEsol": 0.55, "rev-vdW-DF2": 0.65, "HSE06+D3(BJ)": 0.7}, {"member": "Au", "note": "The surface reacts, and a lower structure may well have been missed.", "r²SCAN+rVV10": 1.04, "PBEsol": 1.05, "rev-vdW-DF2": 1.05, "HSE06+D3(BJ)": 1.1}, {"member": "Bi", "note": "Its own record lists doubts.", "r²SCAN+rVV10": 1.09, "PBEsol": 1.5, "rev-vdW-DF2": 1.43, "HSE06+D3(BJ)": 1.11}, {"member": "Co", "note": "The surface reacts, and a lower structure may well have been missed.", "r²SCAN+rVV10": 0.37, "PBEsol": 0.34, "rev-vdW-DF2": 0.41, "HSE06+D3(BJ)": 0.22}, {"member": "Cu", "note": "A reacted structure lies 1.2 eV lower in r²SCAN+rVV10. In PBEsol its lone adatom is another, from a wider search. Its own record lists doubts.", "PBEsol": 0.58, "rev-vdW-DF2": 0.98}, {"member": "Fe", "note": "The surface reacts, and a lower structure may well have been missed.", "r²SCAN+rVV10": 0.5, "PBEsol": 0.47, "rev-vdW-DF2": 0.53, "HSE06+D3(BJ)": 0.47}, {"member": "In", "r²SCAN+rVV10": 0.62, "PBEsol": 0.49, "rev-vdW-DF2": 0.51, "HSE06+D3(BJ)": 0.57}, {"member": "Ir", "note": "The surface reacts, and a lower structure may well have been missed.", "r²SCAN+rVV10": 0.55, "PBEsol": 0.47, "rev-vdW-DF2": 0.63, "HSE06+D3(BJ)": 0.6}, {"member": "Mg", "note": "Its own record lists doubts.", "r²SCAN+rVV10": 0.09, "PBEsol": 0.11, "rev-vdW-DF2": 0.04, "HSE06+D3(BJ)": 0.11}, {"member": "Mn", "note": "In rev-vdW-DF2 its lone adatom is another, from a wider search. In PBEsol a structure is from another search. The surface reacts, and a lower structure may well have been missed.", "r²SCAN+rVV10": 0.22, "PBEsol": 0.68, "rev-vdW-DF2": 0.72, "HSE06+D3(BJ)": -0.45}, {"member": "Mo", "note": "In PBEsol its lone adatom is another, from a wider search. The surface reacts, and a lower structure may well have been missed.", "r²SCAN+rVV10": 1.35, "PBEsol": 1.03, "rev-vdW-DF2": 1.41, "HSE06+D3(BJ)": 1.22}, {"member": "Ni", "note": "The surface reacts, and a lower structure may well have been missed.", "r²SCAN+rVV10": 0.31, "PBEsol": 0.23, "rev-vdW-DF2": 0.31, "HSE06+D3(BJ)": 0.24}, {"member": "Pd", "note": "The surface reacts, and a lower structure may well have been missed.", "r²SCAN+rVV10": 0.52, "PBEsol": 0.44, "rev-vdW-DF2": 0.5, "HSE06+D3(BJ)": 0.42}, {"member": "Pt", "note": "The surface reacts, and a lower structure may well have been missed.", "r²SCAN+rVV10": 0.44, "PBEsol": 0.38, "rev-vdW-DF2": 0.4, "HSE06+D3(BJ)": 0.36}, {"member": "Re", "note": "The surface reacts, and a lower structure may well have been missed.", "r²SCAN+rVV10": 1.06, "PBEsol": 1.0, "rev-vdW-DF2": 1.23, "HSE06+D3(BJ)": 1.1}, {"member": "Ru", "note": "The surface reacts, and a lower structure may well have been missed.", "r²SCAN+rVV10": 0.56, "PBEsol": 0.51, "rev-vdW-DF2": 0.53, "HSE06+D3(BJ)": 0.55}, {"member": "Sb", "note": "Its own record lists doubts.", "r²SCAN+rVV10": 1.38, "PBEsol": 1.72, "rev-vdW-DF2": 1.62, "HSE06+D3(BJ)": 1.34}, {"member": "Sn", "note": "Its own record lists doubts.", "PBEsol": 1.02, "rev-vdW-DF2": 0.99}, {"member": "Ta", "note": "The surface reacts, and a lower structure may well have been missed.", "r²SCAN+rVV10": 1.16, "PBEsol": 1.27, "rev-vdW-DF2": 1.28, "HSE06+D3(BJ)": 1.06}, {"member": "Ti", "note": "The surface reacts, and a lower structure may well have been missed.", "r²SCAN+rVV10": 0.98, "PBEsol": 1.33, "rev-vdW-DF2": 1.18, "HSE06+D3(BJ)": 0.91}, {"member": "W", "note": "The surface reacts, and a lower structure may well have been missed.", "r²SCAN+rVV10": 1.53, "PBEsol": 1.35, "rev-vdW-DF2": 1.46, "HSE06+D3(BJ)": 1.43}, {"member": "Zn", "note": "Its own record lists doubts.", "r²SCAN+rVV10": 0.07, "PBEsol": 0.09, "rev-vdW-DF2": 0.02, "HSE06+D3(BJ)": 0.05}]}, {"quantity": "energy per atom over the bulk metal, in eV", "methods_and_checks": ["Slab DFT in our DFT code, on the lowest flat and heaped clusters that a search with learned potentials and DFT found. Each semilocal method relaxed those, and any hybrid's or VASP's values are single points. A positive binding is a gain. One that breaks or much stretches a bond of the slab counts as reacted, and is used only where no other was found, or where most clusters react. A cluster is heaped if an atom sits on top of others, or stands over 1.2 Å above one and clearly further from the slab, so an upright one counts. Any other is called flat, and can be tilted, puckered or even three-dimensional. Either may be a saddle. This method missed our own marks against measurements. In r²SCAN+rVV10, dimers' binding on metals had a median error of 47% (0.09 eV; always guessing the measured median gives 34%), too strong in 6 of 14, with the right sign in 10 of 11 changes over 0.1 eV. Lone atoms' binding, nearly all on metals, had a median error of 26% (0.53 eV; always guessing the measured median gives 15%), too strong in 21 of 26, with the right sign in 48 of 62 changes over 0.1 eV. Whether the flat cluster of six is the lower gave the observed wetting in 50 of 59 pairs, and wrongly said 'wets' in 9 and 'does not wet' in 0, while guessing that metals alone are wetted gets 50. No nitride, silica or passivated face was among these. The search can miss a form's lowest cluster, and the slab, its mesh or a sheet's cell can be too small. A search of twice the effort from another seed, on 25 random pairs whose surface mostly stays intact, ended over 0.1 eV lower for 8 of 129 structures and as much higher for 1 (by at most 1.2 eV, or 11% of that one's binding against free atoms). It found 6 forms that the first hadn't, and missed 3. With a denser mesh (and a metal one layer thicker) or a wider sheet, the binding per atom of 12 clusters of four against free atoms moved by at most 0.09 eV (2%). Heaped less flat moved by at most 0.11 eV (10% of its mean size), but for one case whose new search missed the lowest heap, by 2.0 eV."], "members": [{"member": "Ag", "r²SCAN+rVV10": 1.97, "PBEsol": 1.81, "rev-vdW-DF2": 1.65}, {"member": "Al", "note": "In PBEsol its lone adatom is another, from a wider search. Its own record lists doubts.", "r²SCAN+rVV10": 2.65, "PBEsol": 2.64, "rev-vdW-DF2": 2.3}, {"member": "Au", "note": "The surface reacts, and a lower structure may well have been missed.", "r²SCAN+rVV10": 1.5, "PBEsol": 1.38, "rev-vdW-DF2": 1.29}, {"member": "Co", "note": "The surface reacts, and a lower structure may well have been missed.", "r²SCAN+rVV10": 2.16, "PBEsol": 1.82, "rev-vdW-DF2": 2.1}, {"member": "Cu", "note": "A reacted structure lies 1.2 eV lower in r²SCAN+rVV10. In PBEsol its lone adatom is another, from a wider search. Its own record lists doubts.", "r²SCAN+rVV10": 2.49, "PBEsol": 2.31, "rev-vdW-DF2": 2.11}, {"member": "Fe", "note": "The surface reacts, and a lower structure may well have been missed.", "r²SCAN+rVV10": 2.55, "PBEsol": 2.2, "rev-vdW-DF2": 2.44}, {"member": "Ir", "note": "The surface reacts, and a lower structure may well have been missed.", "r²SCAN+rVV10": 2.29, "PBEsol": 1.98, "rev-vdW-DF2": 2.2}, {"member": "Mg", "note": "Its own record lists doubts.", "r²SCAN+rVV10": 1.63, "PBEsol": 1.55, "rev-vdW-DF2": 1.21}, {"member": "Mo", "note": "In PBEsol its lone adatom is another, from a wider search. The surface reacts, and a lower structure may well have been missed.", "r²SCAN+rVV10": 3.34, "PBEsol": 3.31, "rev-vdW-DF2": 3.27}, {"member": "Ni", "note": "The surface reacts, and a lower structure may well have been missed.", "r²SCAN+rVV10": 1.67, "PBEsol": 1.25, "rev-vdW-DF2": 1.54}, {"member": "Pd", "note": "The surface reacts, and a lower structure may well have been missed.", "r²SCAN+rVV10": 1.2, "PBEsol": 0.96, "rev-vdW-DF2": 1.09}, {"member": "Pt", "note": "The surface reacts, and a lower structure may well have been missed.", "r²SCAN+rVV10": 1.4, "PBEsol": 1.27, "rev-vdW-DF2": 1.31}, {"member": "Re", "note": "The surface reacts, and a lower structure may well have been missed.", "r²SCAN+rVV10": 3.76, "PBEsol": 3.6, "rev-vdW-DF2": 3.58}, {"member": "Ru", "note": "The surface reacts, and a lower structure may well have been missed.", "r²SCAN+rVV10": 2.48, "PBEsol": 2.17, "rev-vdW-DF2": 2.47}, {"member": "Ta", "note": "The surface reacts, and a lower structure may well have been missed.", "r²SCAN+rVV10": 3.39, "PBEsol": 3.1, "rev-vdW-DF2": 3.23}, {"member": "Ti", "note": "The surface reacts, and a lower structure may well have been missed.", "r²SCAN+rVV10": 1.86, "PBEsol": 1.76, "rev-vdW-DF2": 1.89}, {"member": "W", "note": "The surface reacts, and a lower structure may well have been missed.", "r²SCAN+rVV10": 3.97, "PBEsol": 3.64, "rev-vdW-DF2": 3.78}, {"member": "Zn", "note": "Its own record lists doubts.", "r²SCAN+rVV10": 1.53, "PBEsol": 1.45, "rev-vdW-DF2": 0.99}], "agreement": {"margin": 0.04, "all methods": {"on_each_member's_sign": {"agree": 18, "disagree": 0}, "on_each_pair's_order": {"agree": 132, "disagree": 15, "too_close_to_tell": 6}}, "PBEsol against r²SCAN+rVV10": {"on_each_member's_sign": {"agree": 18, "disagree": 0}, "on_each_pair's_order": {"agree": 142, "disagree": 4, "too_close_to_tell": 7}, "mean_difference": -0.202, "mean_absolute_difference_as_percent_of_the_mean_size": 8.7, "mean_absolute_difference_in_changes_between_members_as_percent_of_their_mean_size": 15.1}, "rev-vdW-DF2 against r²SCAN+rVV10": {"on_each_member's_sign": {"agree": 18, "disagree": 0}, "on_each_pair's_order": {"agree": 138, "disagree": 8, "too_close_to_tell": 7}, "mean_difference": -0.188, "mean_absolute_difference_as_percent_of_the_mean_size": 8.2, "mean_absolute_difference_in_changes_between_members_as_percent_of_their_mean_size": 18.1}}}, {"quantity": "heaped less flat, for the whole cluster (positive if flat is lower), in eV", "methods_and_checks": ["Slab DFT in our DFT code, on the lowest flat and heaped clusters that a search with learned potentials and DFT found. Each semilocal method relaxed those, and any hybrid's or VASP's values are single points. A positive binding is a gain. One that breaks or much stretches a bond of the slab counts as reacted, and is used only where no other was found, or where most clusters react. A cluster is heaped if an atom sits on top of others, or stands over 1.2 Å above one and clearly further from the slab, so an upright one counts. Any other is called flat, and can be tilted, puckered or even three-dimensional. Either may be a saddle. This method missed our own marks against measurements. In r²SCAN+rVV10, dimers' binding on metals had a median error of 47% (0.09 eV; always guessing the measured median gives 34%), too strong in 6 of 14, with the right sign in 10 of 11 changes over 0.1 eV. Lone atoms' binding, nearly all on metals, had a median error of 26% (0.53 eV; always guessing the measured median gives 15%), too strong in 21 of 26, with the right sign in 48 of 62 changes over 0.1 eV. Whether the flat cluster of six is the lower gave the observed wetting in 50 of 59 pairs, and wrongly said 'wets' in 9 and 'does not wet' in 0, while guessing that metals alone are wetted gets 50. No nitride, silica or passivated face was among these. The search can miss a form's lowest cluster, and the slab, its mesh or a sheet's cell can be too small. A search of twice the effort from another seed, on 25 random pairs whose surface mostly stays intact, ended over 0.1 eV lower for 8 of 129 structures and as much higher for 1 (by at most 1.2 eV, or 11% of that one's binding against free atoms). It found 6 forms that the first hadn't, and missed 3. With a denser mesh (and a metal one layer thicker) or a wider sheet, the binding per atom of 12 clusters of four against free atoms moved by at most 0.09 eV (2%). Heaped less flat moved by at most 0.11 eV (10% of its mean size), but for one case whose new search missed the lowest heap, by 2.0 eV."], "members": [{"member": "Al", "note": "In PBEsol its lone adatom is another, from a wider search. Its own record lists doubts.", "r²SCAN+rVV10": 0.29, "PBEsol": 0.28, "HSE06+D3(BJ)": 0.48}, {"member": "Bi", "note": "Its own record lists doubts.", "r²SCAN+rVV10": 0.06, "PBEsol": 0.0, "rev-vdW-DF2": 0.05, "HSE06+D3(BJ)": 0.13}, {"member": "Sb", "note": "Its own record lists doubts.", "r²SCAN+rVV10": 0.03, "PBEsol": 0.0, "rev-vdW-DF2": 0.03, "HSE06+D3(BJ)": 0.08}], "agreement": {"margin": 0.05, "all methods": {"on_each_member's_sign": {"agree": 1, "disagree": 0, "too_close_to_tell": 2}, "on_each_pair's_order": {"agree": 2, "disagree": 0, "too_close_to_tell": 1}}, "PBEsol against r²SCAN+rVV10": {"on_each_member's_sign": {"agree": 1, "disagree": 0, "too_close_to_tell": 2}, "on_each_pair's_order": {"agree": 2, "disagree": 0, "too_close_to_tell": 1}, "mean_difference": -0.0333, "mean_absolute_difference_as_percent_of_the_mean_size": 26.3, "mean_absolute_difference_in_changes_between_members_as_percent_of_their_mean_size": 19.2}, "HSE06+D3(BJ) against r²SCAN+rVV10": {"on_each_member's_sign": {"agree": 2, "disagree": 0, "too_close_to_tell": 1}, "on_each_pair's_order": {"agree": 2, "disagree": 0, "too_close_to_tell": 1}, "mean_difference": 0.103, "mean_absolute_difference_as_percent_of_the_mean_size": 81.6, "mean_absolute_difference_in_changes_between_members_as_percent_of_their_mean_size": 53.8}, "rev-vdW-DF2 against r²SCAN+rVV10": {"on_each_member's_sign": {"agree": 0, "disagree": 0, "too_close_to_tell": 2}, "on_each_pair's_order": {"agree": 0, "disagree": 0, "too_close_to_tell": 1}, "mean_difference": -0.005, "mean_absolute_difference_as_percent_of_the_mean_size": null, "mean_absolute_difference_in_changes_between_members_as_percent_of_their_mean_size": null}}}]}